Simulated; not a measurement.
{"series": "The size of Li on a site of Zn in crystals with a gap, at the charge 0", "what_changes": "the host", "about": "These values are gathered from the members' own records, and the series may have further members that aren't given here. A pair of members is compared in the methods that have both. The methods disagree on it if two put it in opposite orders, each by more than any stated margin, and it's otherwise too close to tell if one is within that margin. Signs are counted likewise. A percentage is null where the mean size is within the margin. Agreement between methods doesn't show that they're right.", "quantities": [{"quantity": "the relaxation volume, in Å³", "methods_and_checks": ["Plane-wave PAW DFT, from supercells' stresses, with each method on its own lattice. Against measurements, and as a share of their mean size, HSE06 missed the volumes of 12 dopants in Si, Ge, GaAs and diamond by 20% on average, the pressure shifts of 16 levels in Si, Ge, GaAs and InP by 19%, and the traceless dipoles of 6 defects in Si and diamond by 26%, with every clear sign right. Most of those levels' shifts are largely the band's own. No other host was checked, and so no oxide or nitride."], "members": [{"member": "crystalline InGaZnO4 with Ga and Zn ordered", "HSE06": -0.4, "DD-r²SCAN": -0.4, "HSEsol": -0.6}, {"member": "wurtzite ZnO", "HSE06": -3.8, "DD-r²SCAN": -3.8, "r²SCAN": -4.4}], "agreement": {"margin": 0.7, "all methods": {"on_each_member's_sign": {"agree": 1, "disagree": 0, "too_close_to_tell": 1}, "on_each_pair's_order": {"agree": 1, "disagree": 0}}, "DD-r²SCAN against HSE06": {"on_each_member's_sign": {"agree": 1, "disagree": 0, "too_close_to_tell": 1}, "on_each_pair's_order": {"agree": 1, "disagree": 0}, "mean_difference": 0.0, "mean_absolute_difference_as_percent_of_the_mean_size": 0.0, "mean_absolute_difference_in_changes_between_members_as_percent_of_their_mean_size": 0.0}}}]}